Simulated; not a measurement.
{"formula": "ScCuAl", "space_group": "Imma", "property": "plasma frequency and Fermi velocity", "method": {"name": "r²SCAN", "program": "The DFT code and BoltzTraP2 26.3.1", "known_error": "In our tests on 28 metals, its plasma frequencies missed the measured ones by 13% in the median and were mostly too high, most of all in the magnets Fe and FeSn, at 1.7 and 2.6 times the measured."}, "notes": ["BoltzTraP2 interpolated the bands from 865 irreducible k-points. The sums over the Fermi surface are at 300 K, without spin–orbit coupling. The plasma frequency is Drude's, unscreened. All electrons are taken to have one mean free path λ, which isn't calculated. Correlations that make electrons heavier are left out."], "structure": {"cell": {"a": 5.163, "b": 5.244, "c": 7.171}, "sites": [["Sc", "4e", 0, 0.25, 0.6226], ["Cu", "4c", 0.25, 0.25, 0.25], ["Al", "4a", 0, 0, 0]], "relaxed_in": "r²SCAN", "starting_structure": "a guess, made by putting other elements into another crystal's structure, and relaxing or resizing it with learned potentials"}, "values": {"plasma_frequency_eV": 4.26, "rms_fermi_velocity_1e5_m_per_s": 3.76, "resistivity_times_mean_free_path_1e-16_ohm_m2": 11.5, "lowest_plasma_frequency_eV": 4.05, "highest_plasma_frequency_eV": 4.61, "resistivity_times_mean_free_path_along_best_axis_1e-16_ohm_m2": 10.6, "resistivity_times_mean_free_path_along_worst_axis_1e-16_ohm_m2": 12.8}, "ground_state": {"method": "r²SCAN", "program": "dft", "energy_above_hull_meV_per_atom": 35, "magnetic_order": "none"}, "notes_on_the_results": {"notes": ["The plasma frequency is 4.61 eV along b, 4.08 along c and 4.05 along a, with a root mean square of 4.26. On their own k-mesh, these sums have 0.79 states per eV and atom at the Fermi level.", "The resistivity times λ is 10.6 × 10⁻¹⁶ Ω m² along b, 11.3 along a and 12.8 along c, with a harmonic mean of 11.5.", "The remaining notes are on the crystal's structure and ground state.", "The crystal lies 35 meV per atom above another structure of this formula, one built by analogy with a form of YCuAl, in space group P-62m."]}, "run_times": {"this_property": ["r²SCAN single point with band energies (6 atoms, 8×8×8 k-mesh, bands at 125 k-points): 16 s on 4 vCPUs (Intel Xeon).", "r²SCAN single point with band energies, 4 runs (6 atoms, 8×8×8 k-mesh): from 7 s (bands at 343 k-points) to 13 s (bands at 320 k-points) on 16 vCPUs (Intel Xeon), summing to 42 s.", "BoltzTraP2, band interpolation and Boltzmann transport, 3 runs (6 atoms, 5 bands): from 5 s (125 irreducible k-points) to 7 s (865 irreducible k-points) on 4 vCPUs (AMD EPYC), summing to 18 s.", "Together these used 13 vCPU-minutes."]}}